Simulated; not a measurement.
{"formula": "CaSb2F12", "space_group": "C2", "property": "Raman spectrum", "method": {"name": "harmonic modes at Γ, from force constants by displacements in r²SCAN+rVV10, and Born charges and Raman tensors by perturbation theory in r²SCAN, with Placzek's formula for a powder's areas at 532 nm and 300 K, off resonance", "program": "The DFT code, with our own scripts for the modes, their symmetries and their areas", "known_error": "In our tests on 40 insulators, half of 110 measured Raman lines were met within 1.4%, and nine in ten within 7%; the line of largest area was the one that is measured strongest in 8 of 10 crystals (whose spectra we took from memory), and no efficiency was set against a measured one."}, "notes": ["Strongest means of largest area. Widths aren't calculated, and a narrow line may stand taller.", "Only a few kinds of bond are examined in naming a mode's motion, so it may also stretch others.", "Stability away from Γ wasn't calculated.", "The values leave out spin–orbit coupling.", "The remaining notes are on the crystal's structure and ground state.", "The gap of a halide in r²SCAN+rVV10 is typically 25 to 35% too narrow, by our tests."], "caution": "The crystal's structure or ground state is in some doubt; see the notes after the results.", "values": {"lines_allowed_by_symmetry": 42, "strongest_line_cm-1": 620, "strongest_line_percent_of_area": 38, "strongest_line_efficiency_1e-9_per_cm_per_sr": 51, "total_efficiency_1e-9_per_cm_per_sr": 130, "lines": [{"frequency_cm-1": 56, "symmetry": "B", "area_percent_of_strongest": "<1", "kinetic_energy_and_motion": "F 55%, Sb 45%; shifts SbF₆ groups"}, {"frequency_cm-1": 61, "symmetry": "A", "area_percent_of_strongest": "<1", "kinetic_energy_and_motion": "F 56%, Sb 44%; shifts SbF₆ groups"}, {"frequency_cm-1": 82, "symmetry": "A", "area_percent_of_strongest": 13, "kinetic_energy_and_motion": "F 55%, Sb 45%; shifts SbF₆ groups"}, {"frequency_cm-1": 85, "symmetry": "B", "area_percent_of_strongest": "<1", "kinetic_energy_and_motion": "F 91%; turns SbF₆ groups"}, {"frequency_cm-1": 97, "symmetry": "A", "area_percent_of_strongest": "<1", "kinetic_energy_and_motion": "F 88%; turns SbF₆ groups"}, {"frequency_cm-1": 99, "symmetry": "B", "area_percent_of_strongest": "<1", "kinetic_energy_and_motion": "F 89%; turns SbF₆ groups"}, {"frequency_cm-1": 108, "symmetry": "B", "area_percent_of_strongest": "<1", "kinetic_energy_and_motion": "F 93%; turns SbF₆ groups"}, {"frequency_cm-1": 108, "symmetry": "A", "area_percent_of_strongest": "<1", "kinetic_energy_and_motion": "F 93%; turns SbF₆ groups"}, {"frequency_cm-1": 138, "symmetry": "A", "area_percent_of_strongest": 5, "kinetic_energy_and_motion": "F 91%; turns SbF₆ groups"}, {"frequency_cm-1": 169, "symmetry": "B", "area_percent_of_strongest": 2, "kinetic_energy_and_motion": "F 90%; bends SbF₆ groups"}, {"frequency_cm-1": 173, "symmetry": "B", "area_percent_of_strongest": 2, "kinetic_energy_and_motion": "F 95%; bends SbF₆ groups"}, {"frequency_cm-1": 177, "symmetry": "A", "area_percent_of_strongest": "<1", "kinetic_energy_and_motion": "F 83%, Ca 17%; bends SbF₆ groups"}, {"frequency_cm-1": 180, "symmetry": "B", "area_percent_of_strongest": "<1", "kinetic_energy_and_motion": "F 84%, Ca 16%; bends SbF₆ groups"}, {"frequency_cm-1": 187, "symmetry": "A", "area_percent_of_strongest": 3, "kinetic_energy_and_motion": "F 98%; bends SbF₆ groups"}, {"frequency_cm-1": 203, "symmetry": "B", "area_percent_of_strongest": 1, "kinetic_energy_and_motion": "F 46%, Ca 46%"}, {"frequency_cm-1": 206, "symmetry": "A", "area_percent_of_strongest": 1, "kinetic_energy_and_motion": "F 50%, Ca 41%"}, {"frequency_cm-1": 228, "symmetry": "B", "area_percent_of_strongest": "<1", "kinetic_energy_and_motion": "F 83%; bends SbF₆ groups"}, {"frequency_cm-1": 238, "symmetry": "A", "area_percent_of_strongest": 8, "kinetic_energy_and_motion": "F 98%; bends SbF₆ groups"}, {"frequency_cm-1": 247, "symmetry": "B", "area_percent_of_strongest": "<1", "kinetic_energy_and_motion": "F 77%, Sb 23%; bends SbF₆ groups"}, {"frequency_cm-1": 251, "symmetry": "A", "area_percent_of_strongest": "<1", "kinetic_energy_and_motion": "F 77%, Sb 23%; bends SbF₆ groups"}, {"frequency_cm-1": 252, "symmetry": "B", "area_percent_of_strongest": 7, "kinetic_energy_and_motion": "F 76%, Sb 16%; bends SbF₆ groups"}, {"frequency_cm-1": 255, "symmetry": "A", "area_percent_of_strongest": 9, "kinetic_energy_and_motion": "F 77%, Sb 16%; bends SbF₆ groups"}, {"frequency_cm-1": 283, "symmetry": "B", "area_percent_of_strongest": 1, "kinetic_energy_and_motion": "F 83%; bends SbF₆ groups"}, {"frequency_cm-1": 288, "symmetry": "A", "area_percent_of_strongest": 15, "kinetic_energy_and_motion": "F 88%; bends SbF₆ groups"}, {"frequency_cm-1": 305, "symmetry": "B", "area_percent_of_strongest": 7, "kinetic_energy_and_motion": "F 91%; bends SbF₆ groups"}, {"frequency_cm-1": 306, "symmetry": "A", "area_percent_of_strongest": 8, "kinetic_energy_and_motion": "F 93%; bends SbF₆ groups"}, {"frequency_cm-1": 315, "symmetry": "A", "area_percent_of_strongest": 3, "kinetic_energy_and_motion": "F 91%; bends SbF₆ groups"}, {"frequency_cm-1": 324, "symmetry": "A", "area_percent_of_strongest": 1, "kinetic_energy_and_motion": "F 76%, Ca 17%; bends SbF₆ groups"}, {"frequency_cm-1": 324, "symmetry": "B", "area_percent_of_strongest": "<1", "kinetic_energy_and_motion": "F 77%, Ca 17%; bends SbF₆ groups"}, {"frequency_cm-1": 339, "symmetry": "B", "area_percent_of_strongest": "<1", "kinetic_energy_and_motion": "Ca 52%, F 40%"}, {"frequency_cm-1": 501, "symmetry": "A", "area_percent_of_strongest": 3, "kinetic_energy_and_motion": "F 97%; stretches Sb–F antisymmetrically"}, {"frequency_cm-1": 501, "symmetry": "B", "area_percent_of_strongest": 4, "kinetic_energy_and_motion": "F 97%; stretches Sb–F antisymmetrically"}, {"frequency_cm-1": 506, "symmetry": "B", "area_percent_of_strongest": 3, "kinetic_energy_and_motion": "F 97%; stretches Sb–F antisymmetrically"}, {"frequency_cm-1": 506, "symmetry": "A", "area_percent_of_strongest": 3, "kinetic_energy_and_motion": "F 97%; stretches Sb–F antisymmetrically"}, {"frequency_cm-1": 583, "symmetry": "B", "area_percent_of_strongest": "<1", "kinetic_energy_and_motion": "F 89%; stretches Sb–F"}, {"frequency_cm-1": 620, "symmetry": "A", "area_percent_of_strongest": 100, "kinetic_energy_and_motion": "F 95%; stretches Sb–F"}, {"frequency_cm-1": 676, "symmetry": "B", "area_percent_of_strongest": "<1", "kinetic_energy_and_motion": "F 86%; stretches Sb–F antisymmetrically"}, {"frequency_cm-1": 679, "symmetry": "A", "area_percent_of_strongest": 6, "kinetic_energy_and_motion": "F 84%, Sb 16%; stretches Sb–F antisymmetrically"}, {"frequency_cm-1": 688, "symmetry": "B", "area_percent_of_strongest": "<1", "kinetic_energy_and_motion": "F 88%; stretches Sb–F"}, {"frequency_cm-1": 690, "symmetry": "B", "area_percent_of_strongest": 5, "kinetic_energy_and_motion": "F 84%, Sb 16%; stretches Sb–F antisymmetrically"}, {"frequency_cm-1": 691, "symmetry": "A", "area_percent_of_strongest": "<1", "kinetic_energy_and_motion": "F 84%, Sb 16%; stretches Sb–F antisymmetrically"}, {"frequency_cm-1": 707, "symmetry": "A", "area_percent_of_strongest": 47, "kinetic_energy_and_motion": "F 83%, Sb 17%; stretches Sb–F antisymmetrically"}], "optical_modes_by_where_symmetry_allows_them": {"Raman and infrared": "21A + 21B"}, "mean_electronic_permittivity": 2.08}, "structure": {"cell": {"a": 5.096, "b": 8.771, "c": 9.594, "beta": 100.69}, "sites": [["Ca", "2a", 0, 0, 0], ["Sb", "4c", 0.0962, 0.6661, 0.2765], ["F", "4c", 0.0956, 0.5188, 0.8573], ["F", "4c", 0.0995, 0.8121, 0.8574], ["F", "4c", 0.1589, 0.1678, 0.8576], ["F", "4c", 0.1881, 0.6643, 0.6269], ["F", "4c", 0.21, 0.0076, 0.6267], ["F", "4c", 0.2154, 0.3262, 0.6263]], "relaxed_in": "r²SCAN+rVV10", "starting_structure": "a guess, made by putting other elements into another crystal's structure, and relaxing or resizing it with learned potentials"}, "ground_state": {"method": "r²SCAN+rVV10", "program": "dft", "energy_above_hull_meV_per_atom": 7, "magnetic_order": "none"}, "notes_on_the_results": {"notes": ["In the vibration at 620 cm⁻¹, with the largest move of an atom taken as 0.1 Å, the first-order changes of length include +0.02 to +0.11 Å for Sb–F (1.85 to 1.95 Å long, and changing most at 1.95) and −0.08 Å for Ca–F (2.26 Å long).", "For the three strongest lines, the sites with at least 15% of the kinetic energy are: F1 (28%), F2 (28%) and F3 (27%) in the A line at 620 cm⁻¹; F5 (35%), F6 (34%) and Sb (17%) in the A line at 707 cm⁻¹; F4 (35%), F5 (23%) and F6 (20%) in the A line at 288 cm⁻¹. An element's sites are numbered in the structure's order.", "Polar modes are given at their transverse frequencies, with only the Raman area that is scattered within about 15 cm⁻¹ of those. Their longitudinal and oblique waves scatter at other frequencies, up to 724 cm⁻¹, and are left out of the lines, the total and the shares.", "The remaining notes are on the crystal's structure and ground state.", "The crystal's relaxation began in space group P1 with 15 atoms in the primitive cell, and ended within 0.03 Å of the higher symmetry of space group C2.", "The crystal lies 7 meV per atom above another structure of this formula, one built by analogy with a form of MnSb₂F₁₂, in space group P-1."]}, "run_times": {"this_property": ["r²SCAN+rVV10 finite-difference Γ-point phonons with their ground state (15 atoms, 60 k-points): 5.4 min on 16 vCPUs (Intel Xeon).", "r²SCAN DFPT permittivity and Born charges with their ground state (15 atoms, 60 k-points, further k-points of its own for the field's response): 19 s on 16 vCPUs (Intel Xeon).", "r²SCAN DFPT Raman tensors and χ⁽²⁾ with their ground state (15 atoms, 18 k-points, 48-point k-mesh for the density and further k-points of its own for the field's response): 89 s on 16 vCPUs (Intel Xeon).", "Together these used 1.9 vCPU-hours."]}}